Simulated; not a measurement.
{"reaction": "Rh(CH2CHCH2)(CO)2 + H2S → RhH(CH2CHCH2)(SH)(CO)2", "what": "Oxidative addition in the gas: the metal inserts into the S–H bond of H2S.", "abbreviations": {"CH2CHCH2": "allyl"}, "about": "One reaction of two uncharged molecules in the gas. The first is a precursor for atomic layer or chemical vapour deposition, a fragment of one or the product of its earlier exchanges, and the other a co-reactant, etchant, by-product or radical that it may meet. Such reactions run where doses overlap, and are only analogues of those on a surface. The reaction was listed by rule, so the same pair may react faster in another way, and its molecules may never have been made. Each is taken as a monomer, though some, such as BH3 and many of Al's, dimerise. Formulas show which atoms are joined, and no multiple bonds.", "method": {"program": "PySCF 2.15.1, in Gaussian basis sets with density fitting. Elements beyond Kr have scalar-relativistic core potentials, and lighter ones no relativity.", "search": "The learned potential OrbMol-v2 searched each molecule's shapes, conformers and spins. It sought the path from random guesses with the bonds half made, and by drawing the free molecules together, and followed each saddle down on both sides. Isomers of one complex are taken to interconvert freely.", "structures": "The lowest few forms of each molecule and the lowest path's saddles were relaxed in ωB97X-D3(BJ), in def2-TZVP with def2-SVP on C and H. So were that path's intermediates, and the reactants' complex and the deepest one where the potential binds them by over 34 kJ/mol, in one whole spin. That functional also gave the harmonic vibrations (by finite differences), the dipoles, the Mayer bond orders and the Hirshfeld charges, whose free atoms are spherical, spin-restricted Hartree–Fock ones.", "energies": "Single points on those structures in def2-TZVPD, with no counterpoise correction. ωB97M-V is the main method, and each molecule has the spin that is lowest in it. Open shells are unrestricted, and so is a singlet saddle, pair's complex or molecule with a partly filled d shell, where ωB97X-D3(BJ) finds that lower. Those states were tested for stability only in that functional, from which the others start. The d⁰ molecules of Cr, Ru and Os were tested too, unless a doubt says otherwise, but are taken as open shells only where all four functionals prefer that by 8 kJ/mol or more, since exact exchange favours it. Other singlet molecules are restricted and untested. r²SCAN has no exact exchange, and usually puts barriers too low. Spin–orbit coupling is left out, but for the levels of free O, OH and halogen atoms, which are from separate first-order PBE0 runs in our DFT code.", "CCSD(T)": "On restricted Hartree–Fock orbitals with a frozen core, in def2-TZVPP, plus MP2's change on going to def2-QZVPP. It isn't extrapolated to a complete basis. Transition metals' outer s and p shells, and the d shells of Ga to Br and In to I, are correlated in these valence bases with no counterpoise correction, which overbinds their saddles and complexes (by up to 26 kJ/mol, or 39%, in a few tests in MP2).", "thermal_terms": "Ideal gases at 1 bar, of rigid rotors with unscaled harmonic vibrations, each in one conformer. The entropy of modes under about 100 cm⁻¹ is damped by Grimme's formula. All the methods share these terms.", "rates": "Transition-state theory from the free reactants over each saddle, with Eckart's tunnelling. That is in series with their meeting, as hard spheres 5 Å across, and with the products' parting, by detailed balance with such a meeting (or for a single product, with its falling apart at kT/h). They're forward rates, in the limit of high pressure, with any complex in a steady state. An error of 10 kJ/mol changes one eightfold at 300 °C. The shared entropies' error can be tenfold too, and isn't in the spread."}, "known_errors": ["Against measurements on small molecules, ωB97M-V missed three of our five marks. Its reaction enthalpies are off by 7 kJ/mol on average (8%) in 27 cases with no transition metal, which passed, and by 20 (24%) in 14 with one, which missed. Its 16 rates of abstraction are off threefold on average, which passed. Its 12 other rates are off twentyfold, and their changes between like cases by 106%, which missed. The worst are its only two of transition metals: Ti(NMe2)4 with NH3 is ten million times too slow, for no known reason, and Fe(CO)4 with H2, which changes spin, 20,000 times too fast. Its 20 activation energies are off by 7 kJ/mol (42%), which missed. In that order CCSD(T), which lacks that Ti case, is off by 6%, 16%, elevenfold, eightfold and 21%. Four more cases have no calculated rate. Nearly all the rates are of silanes and germanes, and none is of Mo, W, Ru, Rh or Ir, nor of an exchange between centres, a silylation, an addition to an oxo or a transfer of O.", "In 47 random cases with a rate, most of them small, a separate search from other random starts gave one over ten times higher in 1 (2%), by 300,000 times, and over ten times lower in 2.", "DFT refines only the potential's lowest saddle for a stage, unless that fails. "], "molecules": {"Rh(CH2CHCH2)(CO)2": {"spin": "singlet", "charges_e": ["Rh +0.16"], "dipole_D": 2.03, "symmetry_number": 1}, "H2S": {"spin": "singlet", "reacting_bonds": ["S–H 1.34 Å, order 0.99"], "charges_e": ["S -0.13"], "dipole_D": 1.16, "symmetry_number": 2}, "RhH(CH2CHCH2)(SH)(CO)2": {"search": "This form is from a further search, which made its ligands change places. It's 18 kJ/mol under the first search's in ωB97M-V, from which the path was sought.", "spin": "singlet", "reacting_bonds": ["Rh–S 2.45 Å, order 0.87", "Rh–H 1.57 Å, order 0.80"], "charges_e": ["Rh +0.31"], "dipole_D": 3.87, "symmetry_number": 1}}, "the_parted_bond_in_the_product": "S–H 4.02 Å, order 0.07", "reaction_enthalpy_at_298_K_kJ_mol": {"ωB97M-V": 11.4, "PW6B95-D3(BJ)": 22.1, "PBE0-D3(BJ)": 12.3, "r²SCAN-D4": 3.9, "CCSD(T)": 10.3, "range": "18.2 kJ/mol, 152% of their mean size", "signs": "agree"}, "of_which_zero_point_kJ_mol": 10.4, "reaction_entropy_at_298_K_J_mol_K": -154.2, "ωB97M-V_reaction_free_energy_at_1_bar_kJ_mol": {"100 °C": 69.1, "200 °C": 84.5, "300 °C": 99.9, "400 °C": 115.0}, "paths": [{"whole_spin": "singlet", "tries": 144, "path": "The lowest found. A lower one may exist.", "stages": [{"saddle_between": "the reactants' complex and the product, by descents on the potential, whose saddle is like this one", "imaginary_mode_cm-1": "688i", "enthalpy_over_the_free_reactants_at_298_K_kJ_mol": {"ωB97M-V": 62.0, "PW6B95-D3(BJ)": 68.0, "PBE0-D3(BJ)": 56.1, "r²SCAN-D4": 46.7, "CCSD(T)": 54.6, "range": "21.3 kJ/mol, 37% of their mean size", "signs": "agree"}, "of_which_zero_point_kJ_mol": 2.2, "entropy_at_298_K_J_mol_K": -150.3, "parting": ["S–H 1.72 Å, order 0.40"], "forming": ["Rh–S 2.43 Å, order 0.67", "Rh–H 1.62 Å, order 0.54"], "charge_on_the_first_reactants_atoms_e": 0.16, "structure_Å": "Rh 0.00 0.00 0.00; C 2.01 0.85 0.27; H 2.42 1.49 -0.51; H 2.01 1.27 1.28; C 2.07 -0.56 0.10; H 2.46 -0.99 -0.83; C 1.35 -1.36 1.03; H 1.24 -2.43 0.83; H 1.35 -1.08 2.09; C -0.88 0.60 1.74; O -1.44 0.88 2.69; C -0.67 1.34 -1.19; O -1.05 2.13 -1.92; S -1.42 -1.85 -0.67; H -0.02 -1.04 -1.25; H -2.09 -1.33 -1.71"}]}], "rates": {"°C": [100, 200, 300, 400], "log10_rate_constant_cm3_per_molecule_and_s": {"ωB97M-V": [-22.8, -20.9, -19.6, -18.6], "PW6B95-D3(BJ)": [-23.7, -21.6, -20.1, -19.1], "PBE0-D3(BJ)": [-22.0, -20.2, -19.0, -18.2], "r²SCAN-D4": [-20.7, -19.2, -18.2, -17.4], "CCSD(T)": [-21.8, -20.1, -18.9, -18.1], "range": [3.0, 2.4, 1.9, 1.7]}, "ωB97M-V_log10_chance_per_collision": [-13.5, -11.6, -10.3, -9.4], "ωB97M-V_limited_at_300_°C_by": "a saddle", "ωB97M-V_tunnelling_factor_at_the_highest_saddle": [1.4, 1.2, 1.1, 1.1]}, "doubts": ["A single product has to lose its energy in collisions, so at a reactor's low pressure the rate can be far lower, or the product may fall apart in another way.", "Some of these results are doubtful; see the notes after them."], "notes_on_the_results": {"doubts": ["In ωB97X-D3(BJ) RhH(CH2CHCH2)(SH)(CO)2 has a singlet form at least 77 kJ/mol lower, in which a new C–H bond has formed and a ligand has left the Rh, so it may not last.", "The product's values are for its lowest isomer, whose new ligands are 176° apart. The path may end in a higher isomer that has them side by side, and no way between the two was sought."]}, "run_times": ["search over shapes, conformers and spins, with the learned potential OrbMol-v2, 3 runs (3 to 16 atoms): 6 to 113 s each on 4 vCPUs (AMD EPYC, Intel Xeon).", "ωB97X-D3(BJ) relaxations and vibrations, and single points in four functionals, in PySCF, 2 runs (13 to 16 atoms): 844 to 4,078 s each on 8 vCPUs (AMD EPYC, Intel Xeon).", "ωB97X-D3(BJ) relaxations and vibrations, and single points in four functionals, in PySCF (3 atoms): 7 s on 4 vCPUs (Intel Xeon).", "search for a reaction's path, with the learned potential OrbMol-v2, 2 runs (16 atoms): 488 to 656 s each on 16 vCPUs (AMD EPYC).", "ωB97X-D3(BJ) saddle search and vibrations, and single points in four functionals, in PySCF (16 atoms): 1,153 s on 8 vCPUs (AMD EPYC).", "CCSD(T) in a triple-zeta basis, and MP2 in that and a quadruple-zeta one, in PySCF, 2 runs (16 atoms): 5,104 to 13,156 s each on 32 vCPUs (AMD EPYC).", "CCSD(T) in a triple-zeta basis, and MP2 in that and a quadruple-zeta one, in PySCF (13 atoms): 2,794 s on 16 vCPUs (AMD EPYC).", "CCSD(T) in a triple-zeta basis, and MP2 in that and a quadruple-zeta one, in PySCF (3 atoms): 4 s on 4 vCPUs (AMD EPYC).", "search for forms with the ligands in other places, with the learned potential OrbMol-v2 (16 atoms): 41 s on 4 vCPUs (Intel Xeon).", "ωB97X-D3(BJ) relaxations and vibrations, and single points in four functionals, in PySCF (16 atoms): 2,110 s on 16 vCPUs (Intel Xeon)."]}